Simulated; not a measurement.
{"formula": "LaRhC2", "space_group": "Cc", "property": "Bader charges", "method": {"name": "r²SCAN, with Bader's analysis of the density", "program": "our DFT code", "known_error": "In our tests on over 100 crystals, our DFT code's and VASP's mean charges of an element differed by 0.01 e in the median, and by about 0.3 e at most, in perchlorates, where our DFT code's match a calculation with all the electrons."}, "notes": ["A Bader charge is not an oxidation state: in a salt it's usually smaller, and in an alloy it also counts how the atoms share the space.", "Our own script averages the atoms' charges, and gives any maximum of the density on a bond between two like atoms of a non-metal or metalloid to those atoms.", "Electrons between the atoms, as in an electride, count as an atom's unless the density has a maximum there."], "caution": "The crystal's structure or ground state is in some doubt; see the notes after the results.", "values": {"mean_charges_e": {"La": 1.75, "Rh": -0.18, "C": -0.78}, "mean_basin_volumes_Å3": {"La": 20.0, "Rh": 18.5, "C": 11.1}}, "structure": {"cell": {"a": 5.622, "b": 5.641, "c": 7.835, "beta": 102.23}, "sites": [["La", "4a", 0, 0.0757, 0], ["Rh", "4a", 0.0599, 0.4221, 0.6878], ["C", "4a", 0.3364, 0.177, 0.7747], ["C", "4a", 0.4816, 0.0843, 0.9181]], "relaxed_in": "r²SCAN", "starting_structure": "a guess, made by putting other elements into another crystal's structure, and relaxing or resizing it with learned potentials"}, "ground_state": {"method": "r²SCAN", "program": "our DFT code", "energy_above_hull_meV_per_atom": 0, "magnetic_order": "none"}, "notes_on_the_results": {"notes": ["The remaining notes are on the crystal's structure and ground state.", "The ground state's bands, in r²SCAN, touch or overlap only slightly, and that functional can close a real gap."]}, "run_times": {"this_property": ["Our DFT code, r²SCAN single point with Bader charges (8 atoms, 700 k-points): 16 s on 16 vCPUs (Intel Xeon)."]}}